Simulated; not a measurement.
{"material": "Fm-3m ErSb(100) on F-43m LiAlSi(110)", "family": "metals on semiconductors and insulators", "design": {"substrate": "LiAlSi", "film": "ErSb", "fit": 1}, "method": "One abrupt interface between two stoichiometric slabs in vacuum, at 0 K, with the film strained to the substrate. Indices are on the axes of each space group's standard setting. Each crystal was relaxed beforehand in r²SCAN+rVV10 in VASP. The learned potential PET-MAD ranked its faces and endings, and with D3 chose the arrangement, and but for magnetic metals and some other magnets set the film's thinning and inner displacements and each slab's far face, which DFT holds as they are. r²SCAN+rVV10 in our DFT code (PAW, 480 eV, dipole correction) relaxed up to 6 Å on each side of the interface, and the same atoms of each slab alone, for up to three pairs of endings. The values are those of the pair with the highest work of separation less the cost of its two cuts, which is the potential's less what the bare slabs gain in DFT. Band edges are those of the unstrained bulk crystals in HSE06, plus any spin–orbit shift from r²SCAN in VASP, lined up by the atoms' potentials in each slab's middle, and followed to the interface along any field there.", "check_against_measurements": {"summary": "The barriers were compared with published measurements on 249 pairs, whatever face was measured and with a pair's two barriers related by its measured gap, and were 0.45 eV off for electrons and 0.53 for holes (root mean square), with the largest misses on wide gaps. Their differences between two substrates under one metal beat predicting none, though for electrons only narrowly without the gaps of over 5 eV, but those between two metals on one substrate didn't: they were 0.44 eV off against 0.38, though 70% of those measured at 0.2 eV or more had the right sign. The works were compared with those of 62 pairs, mostly from liquid drops on ceramics or glass and then raised by 28% (the median by which the solid metals' calculated surface energies exceed their liquids' measured surface tensions), and were 0.76 J/m² too high on average, most of all on nitrides, SiC and diamond, and their differences were worse than predicting none (1.04 against 0.54 J/m²). The dipole is unchecked. Where two metals' barriers were calculated to differ by 0.65 eV or more, the measured difference was typically a third of that, so a ranking of metals is the calculation's, and may not hold in real contacts. The 25 electron barriers that were calculated at 0.6 eV or less, with 1.5 eV or more for holes, were 0.5 eV too low on average. About a fifth of the library was added after this comparison: most of its magnets, ordered alloys and semimetals, every crystal of over 24 atoms, and those with Pr, Nd or a noble gas. Eleven electron barriers with those metals, seven of them Cr's, were then 0.77 eV off, or 0.43 without Cr on BN, which was 2.2 eV too low. Three more were stopped unfinished.", "properties": {"electron barrier": {"bar": "missed, with an error in a change of substrate of 0.63 eV, against a bar of 0.40 and 1.31 for predicting no change", "least_change_taken_as_resolved": "0.65 eV"}, "hole barrier": {"bar": "missed, with an error in a change of substrate of 0.80 eV, against a bar of 0.40 and 1.71 for predicting no change", "least_change_taken_as_resolved": "0.8 eV"}}, "failed": {"a barrier's change between two metals on one substrate": "an error of 0.44 eV, against a bar of 0.40 and 0.38 for predicting no change", "work of separation": "an error in a change of 1.04 J/m², against a bar of 0.45 and 0.54 for predicting no change"}}, "known_limit": "Against measurements of liquid metals on crystals with a gap, this method's works of separation did worse than predicting no change. They are those of ideal, clean faces, and can be many times the measured ones, above all on diamond, SiC and nitrides. Where our DFT code holds a lanthanide's 4f shell in the core, it uses pslibrary's PAW files with an added f projector. That projector was set by agreement with VASP, so a repeat in VASP isn't wholly independent. Our DFT code often warns that a k-mesh, which is shifted off Γ, lacks the crystal's symmetry. For 107 bulk crystals with that warning, the HSE06 gaps were within 0.1 eV of VASP's. Its effect on the slabs is untested.", "warnings": ["The 4f electrons of Er are held in the core, as for a trivalent atom, by pslibrary's PAW files with an added f projector that was set by agreement with VASP.", "Nothing tests how far the two crystals would react in time, or whether this interface could be grown. Other faces, endings or oxygen contents can give very different values."], "caution": "Some of these results are doubtful; see the notes after them.", "substrate": {"formula": "LiAlSi", "space_group": "F-43m", "lattice_lengths_A": [5.909, 5.909, 5.909], "face": "(110)", "cells_in_the_ending": 1, "outer_planes_before_relaxing": "LiAlSi, LiAlSi at 2.1 Å", "on_the_relaxed_bare_face": "each element's outermost atom lies at a depth of 0.0 Å for Li, 0.3 Å for Si and 0.8 Å for Al", "hse06_gap_eV": 0.46, "r2scan_rvv10_gap_without_spin_orbit_coupling_eV": 0.27, "spin_orbit_coupling_included": false, "bare_ionisation_energy_eV": 4.07, "bare_electron_affinity_eV": 3.6}, "film": {"formula": "ErSb", "space_group": "Fm-3m", "lattice_lengths_A": [6.12, 6.12, 6.12], "face": "(100)", "cells_in_the_ending": 1, "outer_planes_before_relaxing": "ErSb, ErSb at 3.1 Å", "on_the_relaxed_bare_face": "each element's outermost atom lies at a depth of 0.0 Å for Sb and 0.3 Å for Er", "note": "The lattice lengths are the unstrained crystal's, and the bare levels the strained film's.", "bare_work_function_eV": 4.15}, "fit": "4 cells of ErSb(100) on 3 of LiAlSi(110), with [001] along [001], in 74.1 Å² and 131 atoms; the film is strained by +2.4% and −3.5% in the plane and +0.4% along its normal", "values": {"electron_barrier_eV": 0.29, "hole_barrier_eV": 0.17, "work_of_separation_J_per_m2": 0.86, "shortest_distance_across_A": 2.63, "interface_dipole_eV": 0.25}, "standard_errors": {"electron_barrier_eV": 0.2, "hole_barrier_eV": 0.2, "interface_dipole_eV": 0.2}, "definitions": {"electron_barrier_eV": "The substrate's conduction edge less the Fermi level.", "hole_barrier_eV": "The Fermi level less the substrate's valence edge.", "work_of_separation_J_per_m2": "The energy to part the interface into two relaxed slabs, with the film still strained.", "shortest_distance_across_A": "The shortest distance between an atom of the substrate and one of the film.", "interface_dipole_eV": "How far joining raises the film's levels against the substrate's, from where a common vacuum level puts them.", "standard_errors": "Rough allowances for tied endings, a field in a slab, charge in r²SCAN's bands or a semimetal's gap on the k-mesh. They aren't statistical, and leave out the method's own error."}, "search": ["the learned potential PET-MAD, with D3's dispersion, relaxed 32 placings, and has a work of separation of 0.90 J/m² for this one", "LiAlSi ends, before relaxing and in one cell of its face, in LiAlSi, LiAlSi at 2.1 Å", "ErSb ends, before relaxing and in one cell of its face, in ErSb, ErSb at 3.1 Å", "the potential has no spin, and was given Y in place of Er"], "other_endings": [], "bonding": "shortest distance across 2.63 Å (Sb–Si, the film's atom first); contacts within 1.17 times their covalent radii and 0.7 Å of both atoms' shortest: Sb–Si 1.4 per nm² at 2.63 Å, Sb–Li 1.4 per nm² at 2.82 Å, Sb–Al 2.7 per nm² at 2.88–2.89 Å, Er–Si 4.1 per nm² at 2.97–3.11 Å, Er–Al 1.4 per nm² at 3.06 Å, Er–Li 4.1 per nm² at 3.10–3.31 Å", "structure": {"cell_A": [[0.0, 5.909, 0.0], [-12.534, 0.0, 0.0], [0.0, 0.0, 48.0]], "symbols": "Li Al Si Li Al Si Li Al Si Li Al Si Li Al Si Li Al Si Li Al Si Li Al Si Li Al Si Li Al Si Li Al Si Li Al Si Li Al Si Li Al Si Li Al Si Li Al Si Li Al Si Li Al Si Li Al Si Li Al Si Li Al Si Li Al Si Li Al Si Li Al Si Li Al Si Li Al Si Li Al Si Li Al Si Li Al Si Li Al Si Li Al Si Li Al Si Li Al Si Er Sb Er Sb Er Sb Er Sb Er Sb Er Sb Er Sb Er Sb Er Sb Er Sb Er Sb Er Sb Er Sb Er Sb Er Sb Er Sb", "substrate_atoms": 99, "positions_from_the_learned_potential_A": [[-8.35, 0.16, 7.36], [-4.18, 3.34, 8.15], [-6.27, 4.47, 7.62], [-6.27, 2.92, 9.82], [-6.26, 5.86, 9.72], [-4.17, 1.43, 9.75], [-8.36, 0.01, 11.85], [-8.35, 2.97, 11.84], [-6.27, 4.44, 11.87], [-6.27, 2.95, 13.93], [-6.27, 0.0, 13.93], [-8.36, 1.48, 13.93], [-4.18, 5.91, 16.02], [-8.36, 2.95, 16.02], [-6.27, 4.43, 16.02], [-6.27, 2.95, 18.11], [-6.27, 0.0, 18.11], [-8.36, 1.48, 18.11], [-8.36, 0.0, 20.2], [-4.18, 2.95, 20.2], [-6.27, 4.43, 20.2], [-6.27, 2.95, 22.29], [-6.27, 5.91, 22.29], [-4.18, 1.48, 22.29], [-8.37, 5.9, 24.36], [-8.36, 2.96, 24.37], [-6.27, 4.43, 24.38], [-6.27, 2.85, 26.36], [-6.27, 5.86, 26.5], [-8.36, 1.44, 26.46], [-8.35, 0.17, 28.68], [-8.48, 3.05, 28.41], [-6.27, 4.22, 28.57], [-4.18, 0.16, 7.36], [-12.53, 3.34, 8.15], [-2.09, 4.47, 7.62], [-2.09, 2.92, 9.82], [-2.08, 5.86, 9.72], [-12.53, 1.43, 9.75], [-4.18, 0.01, 11.85], [-4.18, 2.97, 11.84], [-2.09, 4.44, 11.87], [-2.09, 2.95, 13.93], [-2.09, 0.0, 13.93], [-4.18, 1.48, 13.93], [-0.0, 5.91, 16.02], [-4.18, 2.95, 16.02], [-2.09, 4.43, 16.02], [-2.09, 2.95, 18.11], [-2.09, 0.0, 18.11], [-4.18, 1.48, 18.11], [-4.18, 0.0, 20.2], [-0.0, 2.95, 20.2], [-2.09, 4.43, 20.2], [-2.09, 2.95, 22.29], [-2.09, 5.91, 22.29], [-0.0, 1.48, 22.29], [-4.17, 5.9, 24.36], [-4.18, 2.96, 24.37], [-2.09, 4.44, 24.34], [-2.08, 2.98, 26.42], [-2.07, 0.01, 26.43], [-4.18, 1.44, 26.46], [-4.2, 0.18, 28.71], [-4.05, 3.05, 28.41], [-2.1, 4.53, 28.45], [-12.53, 0.16, 7.36], [-8.35, 3.34, 8.15], [-10.44, 4.47, 7.62], [-10.44, 2.92, 9.82], [-10.44, 5.86, 9.72], [-8.35, 1.43, 9.75], [-12.53, 0.01, 11.85], [-12.53, 2.97, 11.84], [-10.44, 4.44, 11.87], [-10.45, 2.95, 13.93], [-10.45, 0.0, 13.93], [0.0, 1.48, 13.93], [-8.36, 5.91, 16.02], [0.0, 2.95, 16.02], [-10.45, 4.43, 16.02], [-10.45, 2.95, 18.11], [-10.45, 0.0, 18.11], [0.0, 1.48, 18.11], [0.0, 0.0, 20.2], [-8.36, 2.95, 20.2], [-10.45, 4.43, 20.2], [-10.45, 2.95, 22.29], [-10.45, 5.91, 22.29], [-8.36, 1.48, 22.29], [-0.0, 5.91, 24.35], [-12.53, 2.96, 24.36], [-10.44, 4.44, 24.35], [-10.47, 2.98, 26.43], [-10.47, 0.01, 26.44], [-0.0, 1.48, 26.4], [-0.02, 0.18, 28.72], [-0.01, 3.1, 28.34], [-10.44, 4.51, 28.47], [-3.11, 2.1, 40.35], [-3.11, 5.06, 40.64], [-3.11, 5.06, 37.44], [-3.11, 2.11, 37.35], [-3.12, 2.1, 34.24], [-3.14, 5.05, 34.35], [-2.94, 4.97, 31.32], [-3.15, 2.0, 30.94], [-9.38, 2.1, 40.35], [-9.37, 5.06, 40.64], [-9.37, 5.06, 37.44], [-9.37, 2.11, 37.35], [-9.34, 2.1, 34.25], [-9.35, 5.05, 34.35], [-9.52, 4.96, 31.33], [-9.31, 1.99, 30.95], [-6.24, 5.06, 40.35], [-6.24, 2.11, 40.64], [-6.24, 2.1, 37.44], [-6.24, 5.06, 37.35], [-6.24, 5.05, 34.31], [-6.23, 2.1, 34.26], [-6.23, 2.35, 31.21], [-6.22, 5.31, 30.95], [-12.51, 5.06, 40.35], [-12.51, 2.11, 40.64], [-12.51, 2.1, 37.44], [-12.51, 5.06, 37.35], [-12.51, 5.09, 34.36], [-12.5, 2.13, 34.38], [-12.49, 2.22, 31.39], [-12.5, 5.19, 31.36]], "relaxed_positions_A": [[-8.35, 0.16, 7.36], [-4.18, 3.34, 8.15], [-6.27, 4.47, 7.62], [-6.27, 2.92, 9.82], [-6.26, 5.86, 9.72], [-4.17, 1.43, 9.75], [-8.36, 0.01, 11.85], [-8.35, 2.97, 11.84], [-6.27, 4.44, 11.87], [-6.27, 2.95, 13.93], [-6.27, 0.0, 13.93], [-8.36, 1.48, 13.93], [-4.18, 5.91, 16.02], [-8.36, 2.95, 16.02], [-6.27, 4.43, 16.02], [-6.27, 2.95, 18.11], [-6.27, 0.0, 18.11], [-8.36, 1.48, 18.11], [-8.36, 0.0, 20.2], [-4.18, 2.95, 20.2], [-6.27, 4.43, 20.2], [-6.27, 2.95, 22.29], [-6.27, 5.91, 22.29], [-4.18, 1.48, 22.29], [-8.37, 5.91, 24.37], [-8.36, 2.96, 24.38], [-6.27, 4.43, 24.4], [-6.26, 2.87, 26.37], [-6.26, 5.87, 26.51], [-8.35, 1.45, 26.49], [-8.35, 0.13, 28.65], [-8.52, 3.04, 28.46], [-6.26, 4.15, 28.65], [-4.18, 0.16, 7.36], [-12.53, 3.34, 8.15], [-2.09, 4.47, 7.62], [-2.09, 2.92, 9.82], [-2.08, 5.86, 9.72], [-12.53, 1.43, 9.75], [-4.18, 0.01, 11.85], [-4.18, 2.97, 11.84], [-2.09, 4.44, 11.87], [-2.09, 2.95, 13.93], [-2.09, 0.0, 13.93], [-4.18, 1.48, 13.93], [0.0, 5.91, 16.02], [-4.18, 2.95, 16.02], [-2.09, 4.43, 16.02], [-2.09, 2.95, 18.11], [-2.09, 0.0, 18.11], [-4.18, 1.48, 18.11], [-4.18, 0.0, 20.2], [0.0, 2.95, 20.2], [-2.09, 4.43, 20.2], [-2.09, 2.95, 22.29], [-2.09, 5.91, 22.29], [0.0, 1.48, 22.29], [-4.16, 5.91, 24.37], [-4.17, 2.96, 24.38], [-2.09, 4.44, 24.36], [-2.06, 2.99, 26.45], [-2.07, 0.02, 26.44], [-4.18, 1.45, 26.49], [-4.18, 0.13, 28.66], [-4.01, 3.04, 28.46], [-2.09, 4.53, 28.49], [-12.53, 0.16, 7.36], [-8.35, 3.34, 8.15], [-10.44, 4.47, 7.62], [-10.44, 2.92, 9.82], [-10.44, 5.86, 9.72], [-8.35, 1.43, 9.75], [-12.53, 0.01, 11.85], [-12.53, 2.97, 11.84], [-10.44, 4.44, 11.87], [-10.45, 2.95, 13.93], [-10.45, 0.0, 13.93], [0.0, 1.48, 13.93], [-8.36, 5.91, 16.02], [0.0, 2.95, 16.02], [-10.45, 4.43, 16.02], [-10.45, 2.95, 18.11], [-10.45, 0.0, 18.11], [0.0, 1.48, 18.11], [0.0, 0.0, 20.2], [-8.36, 2.95, 20.2], [-10.45, 4.43, 20.2], [-10.45, 2.95, 22.29], [-10.45, 5.91, 22.29], [-8.36, 1.48, 22.29], [0.0, 5.92, 24.38], [-12.53, 2.96, 24.37], [-10.44, 4.44, 24.36], [-10.47, 2.99, 26.45], [-10.46, 0.02, 26.45], [0.0, 1.5, 26.44], [-0.0, 0.22, 28.75], [0.0, 3.05, 28.5], [-10.44, 4.53, 28.49], [-3.11, 2.13, 40.3], [-3.11, 5.08, 40.59], [-3.11, 5.08, 37.4], [-3.11, 2.13, 37.3], [-3.14, 2.12, 34.24], [-3.14, 5.07, 34.32], [-2.92, 4.99, 31.3], [-3.17, 2.03, 31.03], [-9.38, 2.13, 40.3], [-9.38, 5.08, 40.59], [-9.38, 5.08, 37.4], [-9.38, 2.13, 37.3], [-9.35, 2.12, 34.24], [-9.35, 5.07, 34.32], [-9.56, 4.98, 31.3], [-9.32, 2.02, 31.03], [-6.25, 5.08, 40.3], [-6.24, 2.13, 40.59], [-6.24, 2.13, 37.4], [-6.24, 5.08, 37.3], [-6.24, 5.07, 34.28], [-6.24, 2.13, 34.23], [-6.24, 2.37, 31.2], [-6.24, 5.32, 31.01], [-12.51, 5.08, 40.3], [-12.51, 2.13, 40.59], [-12.51, 2.13, 37.4], [-12.51, 5.08, 37.3], [-12.51, 5.09, 34.34], [-12.51, 2.14, 34.38], [-12.51, 2.16, 31.43], [-12.51, 5.14, 31.39]], "largest_force_eV_per_A": 0.03}, "notes_on_the_results": {"warnings": ["Alone, the slab of LiAlSi has states deep in its gap, as a face that isn't fully reconstructed does. Its bare levels, the dipole and the work may therefore be far from a real surface's, and so may the line-up where the crystals hardly bond.", "The Fermi level has reached r²SCAN's own valence band, whose carriers hold it back, so the barriers are less sure. The edges are read just behind the relaxed atoms.", "ErSb has few states at its Fermi level, which its faces, strain or doping can therefore move, and it's calculated without spin–orbit coupling."]}, "run_times": ["structure search with the learned potential PET-MAD and D3 (131 atoms): 226 s on 16 vCPUs (AMD EPYC).", "r²SCAN+rVV10 potentials and edges of a bulk crystal in our DFT code (3 atoms): 9 s on 16 vCPUs (Intel Xeon).", "HSE06 band edges of a bulk crystal in our DFT code (3 atoms): 5 s on 16 vCPUs (AMD EPYC).", "r²SCAN+rVV10 relaxation of a slab in our DFT code, 3 runs (32 to 131 atoms): 36 to 297 s each on 16 vCPUs (AMD EPYC).", "r²SCAN+rVV10 single point of a slab in our DFT code (131 atoms): 315 s on 60 vCPUs (Intel Xeon).", "r²SCAN+rVV10 single point of a slab in our DFT code, 2 runs (32 to 99 atoms): 86 to 164 s each on 16 vCPUs (AMD EPYC)."]}